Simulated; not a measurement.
{"series": "Adsorption of compounds of Hf on Si₀.₅Ge₀.₅(100), with OH on each dimer's Si and H on its Ge, on alternate sides of the row", "what_changes": "the ligands", "about": "These values are gathered from the members' own records, and the series may have further members that aren't given here. A pair of members is compared in the methods that have both. The methods disagree on it if two put it in opposite orders, each by more than any stated margin, and it's otherwise too close to tell if one is within that margin. Signs are counted likewise. A percentage is null where the mean size is within the margin. Agreement between methods doesn't show that they're right.", "quantities": [{"quantity": "adsorption energy, in eV", "methods_and_checks": ["Plane-wave PAW DFT, with one adsorbate in a periodic slab's cell. A learned potential proposed the poses, r²SCAN+rVV10 relaxed the best, and the other functionals took its lowest structure, which they relaxed again on metals and left as it was elsewhere, so another form may be lower in them. Each value is for the lowest structure found in which the adsorbate stays whole, counted from the clean slab and the free adsorbate, and is negative for binding. A member that reacted in every start, or in effect in its lowest structure, is missing. Reactions weren't searched for and no barrier was calculated, so a member with no remark on a lower product may be only metastable too. Members can also differ in their cell, as each one's coverage shows, and unlike surfaces in their slab's thickness and in how fully they're ended."], "members": [{"member": "HfCl4", "note": "0.8 per nm²; Hf bonded to the surface's O at 2.26 Å, hydrogen-bonded; its class is unchecked against measurements", "r²SCAN+rVV10": -1.21, "rev-vdW-DF2": -1.05, "RPBE-D3": -1.0, "HSE06-D3": -1.36, "ωB97M-V": -1.36}, {"member": "Hf(NMe2)4", "note": "0.8 per nm²; Hf bonded to the surface's O at 2.19 Å; the search also met a lower product of a reaction, at -2.48 eV in r²SCAN+rVV10; its class is unchecked against measurements", "r²SCAN+rVV10": -1.2, "rev-vdW-DF2": -1.04, "RPBE-D3": -0.87, "HSE06-D3": -1.26, "ωB97M-V": -1.33}, {"member": "HfCp(NMe2)3", "note": "0.8 per nm²; Hf partly bonded to the surface's H at 2.76 Å, hydrogen-bonded; its class is unchecked against measurements", "r²SCAN+rVV10": -1.05, "rev-vdW-DF2": -0.95, "RPBE-D3": -0.95, "HSE06-D3": -1.11, "ωB97M-V": -1.07}, {"member": "Hf(NEtMe)4", "note": "0.4 per nm²; hydrogen-bonded; the search also met a lower product of a reaction, at -2.34 eV in r²SCAN+rVV10; its class is unchecked against measurements", "r²SCAN+rVV10": -1.06, "rev-vdW-DF2": -0.89, "RPBE-D3": -0.96, "HSE06-D3": -1.08, "ωB97M-V": -1.05}], "agreement": {"margin": 0.05, "all methods": {"on_each_member's_sign": {"agree": 4, "disagree": 0}, "on_each_pair's_order": {"agree": 0, "disagree": 2, "too_close_to_tell": 4}}, "rev-vdW-DF2 against r²SCAN+rVV10": {"on_each_member's_sign": {"agree": 4, "disagree": 0}, "on_each_pair's_order": {"agree": 4, "disagree": 0, "too_close_to_tell": 2}, "mean_difference": 0.147, "mean_absolute_difference_as_percent_of_the_mean_size": 13.1, "mean_absolute_difference_in_changes_between_members_as_percent_of_their_mean_size": 33.9}, "RPBE-D3 against r²SCAN+rVV10": {"on_each_member's_sign": {"agree": 4, "disagree": 0}, "on_each_pair's_order": {"agree": 0, "disagree": 2, "too_close_to_tell": 4}, "mean_difference": 0.185, "mean_absolute_difference_as_percent_of_the_mean_size": 16.4, "mean_absolute_difference_in_changes_between_members_as_percent_of_their_mean_size": 129.0}, "HSE06-D3 against r²SCAN+rVV10": {"on_each_member's_sign": {"agree": 4, "disagree": 0}, "on_each_pair's_order": {"agree": 4, "disagree": 0, "too_close_to_tell": 2}, "mean_difference": -0.0725, "mean_absolute_difference_as_percent_of_the_mean_size": 6.4, "mean_absolute_difference_in_changes_between_members_as_percent_of_their_mean_size": 62.9}, "ωB97M-V against r²SCAN+rVV10": {"on_each_member's_sign": {"agree": 4, "disagree": 0}, "on_each_pair's_order": {"agree": 4, "disagree": 0, "too_close_to_tell": 2}, "mean_difference": -0.0725, "mean_absolute_difference_as_percent_of_the_mean_size": 6.9, "mean_absolute_difference_in_changes_between_members_as_percent_of_their_mean_size": 95.2}}}]}